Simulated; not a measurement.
{"series": "Light impurities in Ti₂AlN, at Al vacancies", "what_changes": "the guest", "about": "These values are gathered from the members' own records, and the series may have further members that aren't given here. A pair of members is compared in the methods that have both. The methods disagree on it if two put it in opposite orders, each by more than any stated margin, and it's otherwise too close to tell if one is within that margin. Signs are counted likewise. A percentage is null where the mean size is within the margin. Agreement between methods doesn't show that they're right.", "quantities": [{"quantity": "the static solution energy from the guest's element, with the removed atom going to its own pure element, in eV", "methods_and_checks": ["Calculated in VASP, in an ideal crystal, at r²SCAN's structures, which began from learned potentials' searches. The other methods are single points. We found no sound measurement for this sort of guest and host, so these values are unchecked."], "members": [{"member": "H", "note": "The guest's element is taken as H₂ gas.", "r²SCAN": 2.13, "r²SCAN+rVV10": 2.18, "PBEsol": 1.98, "RPBE": 2.04}, {"member": "B", "note": "The guest's element is taken as α-rhombohedral B.", "r²SCAN": 2.31, "r²SCAN+rVV10": 2.29, "PBEsol": 2.23, "RPBE": 2.21}, {"member": "C", "note": "The guest's element is taken as diamond, which is not its standard state. In the lowest interstitial at least one of the host's atoms has left its own site, which may take a high barrier. The values assume that such an atom stays near, though it may go off altogether and leave the guest with a vacancy. By the quicker settings, the guest in the undisturbed crystal lies about 0.6 eV higher, and would have a higher solution energy, a stronger binding to vacancies and perhaps a lower barrier, by up to that much. The guest is hardly bound, or repelled, at the places tried near that vacancy, and one further off may bind it more. Its own record lists a doubt.", "r²SCAN": 3.78, "r²SCAN+rVV10": 3.84, "PBEsol": 3.84, "RPBE": 3.61}, {"member": "O", "note": "The guest's element is taken as O₂ gas.", "r²SCAN": -1.18, "r²SCAN+rVV10": -1.2, "PBEsol": -1.09, "RPBE": -0.82}, {"member": "F", "note": "The guest's element is taken as F₂ gas.", "r²SCAN": -1.41, "r²SCAN+rVV10": -1.42, "PBEsol": -1.18, "RPBE": -1.0}, {"member": "Cl", "note": "The guest's element is taken as Cl₂ gas.", "r²SCAN": 1.53, "r²SCAN+rVV10": 1.39, "PBEsol": 1.24, "RPBE": 1.74}], "agreement": {"margin": 0.03, "all methods": {"on_each_member's_sign": {"agree": 6, "disagree": 0}, "on_each_pair's_order": {"agree": 15, "disagree": 0}}, "r²SCAN+rVV10 against r²SCAN": {"on_each_member's_sign": {"agree": 6, "disagree": 0}, "on_each_pair's_order": {"agree": 15, "disagree": 0}, "mean_difference": -0.0133, "mean_absolute_difference_as_percent_of_the_mean_size": 2.4, "mean_absolute_difference_in_changes_between_members_as_percent_of_their_mean_size": 3.3}, "PBEsol against r²SCAN": {"on_each_member's_sign": {"agree": 6, "disagree": 0}, "on_each_pair's_order": {"agree": 15, "disagree": 0}, "mean_difference": -0.0233, "mean_absolute_difference_as_percent_of_the_mean_size": 7.3, "mean_absolute_difference_in_changes_between_members_as_percent_of_their_mean_size": 9.3}, "RPBE against r²SCAN": {"on_each_member's_sign": {"agree": 6, "disagree": 0}, "on_each_pair's_order": {"agree": 15, "disagree": 0}, "mean_difference": 0.103, "mean_absolute_difference_as_percent_of_the_mean_size": 10.9, "mean_absolute_difference_in_changes_between_members_as_percent_of_their_mean_size": 12.4}}}, {"quantity": "the static binding energy of an interstitial guest to the vacancy, positive where they attract, in eV", "methods_and_checks": ["Calculated in VASP, in an ideal crystal, at r²SCAN's structures, which began from learned potentials' searches. The other methods are single points. We found no sound measurement for this sort of guest and host, so these values are unchecked."], "members": [{"member": "H", "r²SCAN": 1.21, "r²SCAN+rVV10": 1.22, "PBEsol": 1.12, "RPBE": 1.14}, {"member": "B", "r²SCAN": 1.81, "r²SCAN+rVV10": 1.89, "PBEsol": 1.96, "RPBE": 1.74}, {"member": "C", "note": "In the lowest interstitial at least one of the host's atoms has left its own site, which may take a high barrier. The values assume that such an atom stays near, though it may go off altogether and leave the guest with a vacancy. By the quicker settings, the guest in the undisturbed crystal lies about 0.6 eV higher, and would have a higher solution energy, a stronger binding to vacancies and perhaps a lower barrier, by up to that much. The guest is hardly bound, or repelled, at the places tried near that vacancy, and one further off may bind it more. Its own record lists a doubt.", "r²SCAN": -0.11, "r²SCAN+rVV10": -0.05, "PBEsol": -0.01, "RPBE": -0.2}, {"member": "O", "r²SCAN": 0.71, "r²SCAN+rVV10": 0.72, "PBEsol": 0.67, "RPBE": 0.75}, {"member": "F", "r²SCAN": 2.05, "r²SCAN+rVV10": 2.06, "PBEsol": 1.94, "RPBE": 1.93}, {"member": "Cl", "r²SCAN": 3.72, "r²SCAN+rVV10": 3.79, "PBEsol": 3.74, "RPBE": 3.56}], "agreement": {"margin": 0.03, "all methods": {"on_each_member's_sign": {"agree": 5, "disagree": 0, "too_close_to_tell": 1}, "on_each_pair's_order": {"agree": 14, "disagree": 0, "too_close_to_tell": 1}}, "r²SCAN+rVV10 against r²SCAN": {"on_each_member's_sign": {"agree": 6, "disagree": 0}, "on_each_pair's_order": {"agree": 15, "disagree": 0}, "mean_difference": 0.04, "mean_absolute_difference_as_percent_of_the_mean_size": 2.5, "mean_absolute_difference_in_changes_between_members_as_percent_of_their_mean_size": 2.4}, "PBEsol against r²SCAN": {"on_each_member's_sign": {"agree": 5, "disagree": 0, "too_close_to_tell": 1}, "on_each_pair's_order": {"agree": 14, "disagree": 0, "too_close_to_tell": 1}, "mean_difference": 0.005, "mean_absolute_difference_as_percent_of_the_mean_size": 5.3, "mean_absolute_difference_in_changes_between_members_as_percent_of_their_mean_size": 8.1}, "RPBE against r²SCAN": {"on_each_member's_sign": {"agree": 6, "disagree": 0}, "on_each_pair's_order": {"agree": 15, "disagree": 0}, "mean_difference": -0.0783, "mean_absolute_difference_as_percent_of_the_mean_size": 5.7, "mean_absolute_difference_in_changes_between_members_as_percent_of_their_mean_size": 4.9}}}]}